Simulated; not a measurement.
{"film": "Al3Ta", "space_group": "I4/mmm (139)", "method": "Exact exchange with the random phase approximation (RPA) on PBEsol's orbitals, in our DFT code, on rev-vdW-DF2's structures, with a screening cutoff of 400 eV whose convergence wasn't tested. Fermi–Dirac smearing of 0.1 eV is roughly taken out by the mean of the energy and the free energy, which wasn't tested against narrower widths. The RPA's values haven't been checked against measurements. The functionals beside it: Plane-wave PAW DFT in our DFT code, with no Hubbard U or spin–orbit coupling. rev-vdW-DF2 made the structures, and the other functionals are single points on those. Each energy had a search for lower electronic states, and is extrapolated to no smearing. optB88-vdW is close kin to rev-vdW-DF2, so their agreement shows little, and RPBE has no dispersion, which leaves layered and molecular crystals strained or unbound. VASP repeats three of the functionals on the same structures and meshes, at 600 eV, with its GW datasets for the transition metals, as the lower of runs with and without spin.", "static_energy_of_formation_from_the_solid_elements_in_eV_an_atom": {"by_mesh": [{"k_meshes": {"Al3Ta": "6×6×6", "Al": "9×9×9", "Ta": "9×9×9"}, "RPA": -0.348}, {"k_meshes": {"Al3Ta": "8×8×8", "Al": "12×12×12", "Ta": "12×12×12"}, "RPA": -0.349}, {"k_meshes": {"Al3Ta": "10×10×10", "Al": "14×14×14", "Ta": "14×14×14"}, "RPA": -0.349}], "functionals": {"rev-vdW-DF2": -0.316, "r²SCAN+rVV10": -0.367, "optB88-vdW": -0.321, "RPBE": -0.311}, "functionals_in_VASP": {"rev-vdW-DF2": -0.315, "r²SCAN+rVV10": -0.367, "optB88-vdW": -0.318}}, "VASP's_as_a_percentage_of_dft's": {"rev-vdW-DF2": 99.7, "r²SCAN+rVV10": 100.0, "optB88-vdW": 99.1}, "functionals_as_percentages_of_the_RPA_on_its_finest_mesh": {"rev-vdW-DF2": 91, "r²SCAN+rVV10": 105, "optB88-vdW": 92, "RPBE": 89}, "structure_in_rev-vdW-DF2": {"cell": {"a_Å": 3.846, "b_Å": 3.846, "c_Å": 5.067, "alpha": 112.306, "beta": 112.306, "gamma": 90.0}, "fractional_positions": "Ta 0.0000 0.0000 0.0000; Al 0.5000 0.5000 0.0000; Al 0.2500 0.7500 0.5000; Al 0.7500 0.2500 0.5000"}, "run_times": ["the RPA on PBEsol's orbitals, in our DFT code, 9 runs (1 to 4 atoms): 8 to 18 s each on one H200."]}